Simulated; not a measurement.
{"formula": "La2(CN2)3", "space_group": "R-3c", "property": "elastic stiffness", "method": {"name": "r²SCAN, from the stresses under strains of about 1% with the atoms relaxed, at 0 K", "program": "dft", "known_error": "In our tests of r²SCAN on semiconductors and insulators without moments, the bulk modulus was typically 6% from the measured one (167 crystals), and the shear modulus 4%, mostly too high (57)."}, "notes": ["The constants are the independent ones, in Voigt's notation, with x along a and y in the plane of a and b.", "The first three moduli are a polycrystal's, as Hill's means of Reuss's and Voigt's bounds, and they give the sound speeds and the Debye temperature. The hydrostatic bulk modulus is a single crystal's, in the limit of zero pressure. The minimum conductivity is Cahill's estimate of what vibrations alone would carry in the same solid fully disordered, at high temperature, and isn't the crystal's.", "An elastically stable crystal can still have unstable vibrations.", "The remaining notes are on the crystal's structure and ground state.", "The gap in r²SCAN is typically 20 to 30% too narrow, by our tests."], "caution": "Some of these results are doubtful; see the notes after them.", "structure": {"cell": {"a": 6.986, "c": 30.289}, "sites": [["La", "12c", 0, 0, 0.1603], ["C", "18e", 0.2794, 0, 0.25], ["N", "36f", 0.017, 0.4273, 0.9541]], "relaxed_in": "r²SCAN", "starting_structure": "a guess, made by putting other elements into another crystal's structure, and relaxing or resizing it with learned potentials"}, "values": {"bulk_modulus_GPa": 68.1, "shear_modulus_GPa": 13.0, "young_modulus_GPa": 36.7, "poisson_ratio": 0.41, "elastically_stable": true, "elastic_constants_GPa": {"C11": 66.9, "C12": 55.1, "C13": 63.5, "C33": 179, "C44": 15.8, "C14": 1.4}, "density_g_per_cm3": 3.1, "hydrostatic_bulk_modulus_GPa": 60.9, "bulk_modulus_bounds_GPa": [60.9, 75.2], "shear_modulus_bounds_GPa": [9.8, 16.2], "universal_anisotropy_index": 3.5, "bulk_over_shear_modulus": 5.23, "young_moduli_along_x_y_z_GPa": [20.1, 20.1, 113], "linear_compressibilities_along_x_y_z_per_TPa": [8.39, 8.39, -0.36], "longitudinal_sound_speed_km_per_s": 5.25, "transverse_sound_speed_km_per_s": 2.05, "mean_sound_speed_km_per_s": 2.32, "debye_temperature_K": 257, "minimum_lattice_thermal_conductivity_W_per_m_K": 0.72}, "ground_state": {"method": "r²SCAN", "program": "dft", "energy_above_hull_meV_per_atom": 47, "magnetic_order": "none"}, "notes_on_the_results": {"notes": ["The crystal is so anisotropic that its polycrystal's shear modulus, and what follows from that, is only a rough guide.", "The remaining notes are on the crystal's structure and ground state.", "The crystal lies 47 meV per atom above another structure of this formula, one built by analogy with a form of Ce₂C₃N₆, in space group C2/m."]}, "run_times": {"this_property": ["r²SCAN relaxation in a fixed cell for the elastic constants, 5 runs (22 atoms, 49 k-points): from 8 s to 16 s (both of those: 5 steps) on 16 vCPUs (AMD EPYC), summing to 65 s."]}}